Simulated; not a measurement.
{"formula": "ZnGa5", "space_group": "P4/mmm", "property": "relaxed structure and formation energy", "method": {"name": "r²SCAN", "program": "dft", "known_error": "On alloys and other crystals with few anions or none in our tests, it missed measured formation enthalpies by 0.05 eV per atom and volumes by 1.5% on average. Its competing phases and elements may have used any of our builds. Put on one zero, their energies agreed within 0.13 meV per atom in nine of ten, but about one magnetic run in fifty ended in another state."}, "notes": ["A learned potential took the relaxation's first steps, and DFT finished it. No distortion of lower symmetry was looked for, except any that an order of spins or orbitals brings, so the crystal may be unstable against one.", "The hull is built from a list of measured and predicted phases of these elements, in the same method. Most of those were relaxed by a learned potential and then loosely by DFT, which in a few left the potential's cell as it was.", "The states at the Fermi level are averaged over about 0.1 eV.", "A label such as Ga1 counts that element's sites, in the structure's order.", "The formation energy is relative to hcp Zn and α-Ga."], "values": {"formation_energy_eV_per_atom": 0.128, "energy_above_hull_meV_per_atom": 128, "cohesive_energy_eV_per_atom": 2.48, "band_gap_eV": 0.0, "states_at_fermi_level_per_eV_per_atom": 0.32, "unenhanced_sommerfeld_coefficient_mJ_per_K2_per_mol_of_atoms": 0.75, "density_g_per_cm3": 6.67, "volume_Å3_per_atom": 17.18, "magnetic_order": "none", "dimensions_of_bonding": 3, "is_polar": false, "nearest_neighbours_Å": {"Zn–Ga": 2.81, "Ga–Ga": 2.89}, "neighbours": {"Zn": "8 Ga at 2.81 Å and 4 Zn at 2.89 Å [cuboctahedron]", "Ga1": "12 Ga (4 at 2.89 and 8 at 2.94 Å) [cuboctahedron]", "Ga2": "12 Ga (4 at 2.89, 4 at 2.94 and 4 at 2.95 Å) [cuboctahedron]", "Ga3": "4 Zn at 2.81 Å and 8 Ga (4 at 2.89 and 4 at 2.95 Å) [cuboctahedron]"}, "lowest_mixture_of_other_formulas": [{"formula": "Ga", "share_of_atoms": 0.833}, {"formula": "Zn", "share_of_atoms": 0.167}], "energy_above_that_mixture_meV_per_atom": 128}, "structure": {"cell": {"a": 2.891, "c": 12.329}, "sites": [["Zn", "1a", 0, 0, 0], ["Ga", "1d", 0.5, 0.5, 0.5], ["Ga", "2g", 0, 0, 0.3287], ["Ga", "2h", 0.5, 0.5, 0.1558]], "relaxed_in": "r²SCAN", "before_relaxation": {"source": "a guess, made by putting other elements into a known structure and scaling its cell", "space_group": "P4/mmm", "cell": {"a": 2.96, "c": 12.746}, "sites": [["Zn", "1a", 0, 0, 0], ["Ga", "1d", 0.5, 0.5, 0.5], ["Ga", "2g", 0, 0, 0.3332], ["Ga", "2h", 0.5, 0.5, 0.1628]]}}, "notes_on_the_results": {"notes": ["Another structure of this formula, one built by analogy in space group C2/m, lies 4 meV per atom above the crystal, which counts as a tie, and has nearly the same volume.", "No moments survive from a start with parallel spins."]}, "run_times": {"relaxation_and_ground_state": ["The learned potential PET-MAD, first guess at the structure, which DFT may not use (6 atoms): 13 s on 4 vCPUs (Intel Xeon).", "r²SCAN single point, 3 runs (6 atoms): from 8 s (288 k-points, light settings) to 12 s (288 k-points, spin-polarised, light settings) on 4 vCPUs (Intel Xeon), summing to 31 s.", "r²SCAN relaxation (6 atoms, 507 k-points, 9 steps): 29 s on 4 vCPUs (Intel Xeon).", "r²SCAN relaxation (6 atoms, 864 k-points, 18 steps): 23 s on 16 vCPUs (Intel Xeon).", "r²SCAN single point with band energies (6 atoms, 484 k-points, bands at 207 k-points): 19 s on 4 vCPUs (Intel Xeon).", "Together these used 12 vCPU-minutes."]}}